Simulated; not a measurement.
{"film": "amorphous In–Ga–Zn oxide (In:Ga:Zn = 1:3:2)", "defect": "an added N₂ molecule", "series": "N₂ molecules in amorphous In–Ga–Zn oxide (In:Ga:Zn = 1:3:2), from site to site", "method": "Plane-wave PAW DFT in our DFT code, at the one k-point (¼, ¼, ¼) and at the film's own fixed lattice. r²SCAN found the structures, with the middle of a smooth cutoff at 330 eV in the searches and then at 540 eV. HSE06, DD-PBE0 and HISS are single points at those structures, at 510 eV. DD-PBE0 has 1/ε∞ = 0.294 of exact exchange, by the film's calculated ε∞, and HISS is a double range-separated hybrid. An even number of electrons was relaxed without spin, and then tested for a lower magnetic state in r²SCAN, but not in the hybrids. \"HSE06, relaxed\" is no single point, but has each structure converged again in HSE06. At each charge DFT relaxed starting structures about the site. Where a first round of those gave a form of the wanted sort, with an even number of electrons, a learned potential proposed more. The lowest form of that sort was taken, which needn't be the lowest in the cell. Where hops were searched, it then settled, step by step, into any lower minimum that it reaches with its charge kept, either over less than 0.2 eV or, if that minimum is no hop away, by a way no higher than its lowest hop. The film wasn't annealed about it. Only whole, neutral N₂ was searched. The first starts lay within about 3.5 Å of the chosen O, and were followed wherever they relaxed to. No dispersion correction was added, which would lower a molecule's energy in the film. Its turning and rattling are treated as harmonic vibrations, which is crude in a wide void. A hop moves the defect by over 1.5 Å, or changes which anions are bonded to each other. It keeps its charge all the way, and in r²SCAN has a barrier back of at least 0.15 eV. Ways on which the charge leaves for a band weren't aimed at, and don't count. A hop may only cross the void that it's in, and leaving that can take several times as much, so the lowest doesn't show how mobile it is. It starts beside its cell's widest void, so the barriers to leaving that are probably higher than those between narrower places. A hop's barrier is r²SCAN's highest saddle over the start, with no zero-point energy or correction for images. Where it has several, those within 0.1 eV of that one were tested too, and some lower ones, as where its prefactor is large. Its rate adds the waiting time over any of them that lengthens the wait by a quarter or more in some method. An untested one may still be the slowest. A rate is along that one way, and counts no time in any minimum but the start. A hop's end may fall further. A single hop may be undone, so these aren't the activation energies of diffusion. Climbing-image nudged elastic bands (NEBs) ran towards the likeliest neighbouring minima. A saddle was sought at each hump, and any that converged was relaxed down both sides, until saddles, or NEBs with no hump, joined the two ends, or a few rounds had run. The lowest hops found are given, with each sort of end in turn. Rates are from harmonic transition-state theory with quantum modes and no thermal expansion, times Skodje and Truhlar's tunnelling factor for a parabolic barrier. A prefactor is one saddle's rate divided by exp(−barrier/kT), so it includes the zero-point energy, which the barrier leaves out. Every method's rate has r²SCAN's prefactor, in which any other mode within 15 cm⁻¹ of zero counts as 15. The modes are the whole cell's, at the lower cutoff. Structures and charges are r²SCAN's. A way that was still unjoined after a few rounds of NEBs was dropped, unless those put it under every joined hop, in which case more were run. In, Ga and Zn count as bonded to O, F or N within 2.65, 2.35 and 2.5 Å, and to Cl within 0.35 more. Two anions are bonded within 2.1 Å, or 2.3 with Cl. A metal's count of O leaves out an added O₂. Its bond to O is broken or made if it passes that length by 0.15 Å on both sides.", "film's_making": "The film is modelled by 8 cubic, periodic and stoichiometric cells of 168 atoms, with no surface and no hydrogen of their own. A learned potential cooled each from a melt, at 10 K/ps from 1,900 to 700 K, at no pressure. r²SCAN relaxed the cells to zero pressure, though a cube keeps a shear stress of about 1 GPa, and aged them: it put a vacancy (neutral, and +2) or a proton at each O, or a hydride beside each metal atom, relaxed, undid that and relaxed again, and kept any form that was over 0.04 eV lower with no O–O or metal–metal bond. A wider search can still find lower ones. A sputtered or ALD film isn't made so, and its structure may differ.", "known_errors": "At 14 sites of seven such defects in two compositions, r²SCAN's search was repeated with about twice the starts and paths. Two, of F and Cl in an O's place, found lower starts and hadn't ended. Of the others' 14 lowest barriers, eight stayed within 0.05 eV, and six fell, by 3 to 23%, so a lower hop is often missed. Converged again in cells four times as large, in r²SCAN at the lower cutoff, 13 barriers moved by 0.06 eV (root mean square; 4% of their mean), and one of them by about 20%. Another, which moves 26 atoms, didn't converge there. At the same structures, 94 r²SCAN barriers, none of them O₂'s, differed in VASP by 0.05 eV (root mean square; 4% of their mean), and the oxide ion's by 9%. Against the RPA at the same structures, 131 barriers of F, Cl, N₂ and the oxide ion differed by 8% in r²SCAN, 4% in HSE06, 5% in DD-PBE0 and 14% in HISS (root mean squares, over their mean of 1.3 eV). These defects' prefactors weren't tested, and nor was the harmonic approximation.", "lab_check": "We know of no measured barrier or rate that is surely this defect's, so these values are unchecked.", "cell": {"atoms": "In12 Ga36 Zn24 O96", "side_Å": 12.82, "film's_density_g/cm³": 5.48}, "site": "cell 1, site 150, an O that was chosen beside its cell's widest void", "charges": [{"charge": "0", "start": {"it_is": "an N₂ molecule", "bonds": ["N–N at 1.094 Å"], "its_anions": [{"atom": "N", "its_metals_(and_how_many_O_each_has)": "none", "Bader_charge_e": -0.01}, {"atom": "N", "its_metals_(and_how_many_O_each_has)": "none", "Bader_charge_e": -0.1}]}, "search": "12 relaxations at neighbouring places, 12 NEBs and 11 saddles, some of which may be the same", "hops": [{"hop": "N₂ moves to another place", "its_move_Å": 4.89, "saddles_on_the_way": 1, "film's_change": {"furthest_move": "N by 5.01 Å", "move_over_0.5_Å": "2 N, 1 Ga, 2 O and 1 Zn", "bonds_broken": "1 Ga–O and 1 Zn–O", "bonds_made": "1 Ga–O and 1 Zn–O"}, "saddle": {"its_unstable_mode_moves_most": "N", "bonds": ["N–N at 1.097 Å"], "its_anions": [{"atom": "N", "its_metals_(and_how_many_O_each_has)": "none", "Bader_charge_e": -0.08}, {"atom": "N", "its_metals_(and_how_many_O_each_has)": "none", "Bader_charge_e": 0.02}], "atoms_within_3.5_Å_of_the_moving_N_xyz": "N 0.00 0.00 0.00; N -0.98 0.38 -0.31; O 0.42 2.23 1.09; Zn 0.05 0.22 -2.60; O -1.89 -1.89 0.23; O 0.67 -1.53 -2.12; O -1.02 0.08 2.52; Ga -1.21 1.75 1.82; O 0.31 2.08 -2.00; O 2.77 0.37 -0.88; O 0.84 -2.75 0.63; In -0.55 -2.80 -0.99; Ga 2.47 -1.29 -1.64; Zn -2.52 -1.26 1.95; Zn 0.40 3.45 -0.44", "imaginary_wavenumber_cm⁻¹": 80}, "end": {"it_is": "an N₂ molecule", "bonds": ["N–N at 1.094 Å"], "its_anions": [{"atom": "N", "its_metals_(and_how_many_O_each_has)": "Zn at 2.45 Å (4 O)", "Bader_charge_e": -0.05}, {"atom": "N", "its_metals_(and_how_many_O_each_has)": "none", "Bader_charge_e": -0.06}]}, "end_over_the_start_eV": {"r²SCAN": 1.47, "HSE06": 1.47, "DD-PBE0": 1.47, "HISS": 1.54, "HSE06, relaxed": 1.46}, "barrier_eV": {"r²SCAN": 2.79, "HSE06": 2.83, "DD-PBE0": 2.82, "HISS": 2.9, "HSE06, relaxed": 2.82}, "barrier's_range_across_methods": {"eV": 0.11, "percent_of_their_mean": 4}, "zero-point_change_eV": 0.01, "rates": {"100 °C": {"prefactor_THz": 19.0, "log10_of_the_rate_per_second": {"r²SCAN": -24.4, "HSE06": -24.9, "DD-PBE0": -24.8, "HISS": -25.9, "HSE06, relaxed": -24.8}, "range_in_decades": 1.5}, "250 °C": {"prefactor_THz": 21.0, "log10_of_the_rate_per_second": {"r²SCAN": -13.5, "HSE06": -13.9, "DD-PBE0": -13.8, "HISS": -14.6, "HSE06, relaxed": -13.8}, "range_in_decades": 1.1}, "400 °C": {"prefactor_THz": 23.0, "log10_of_the_rate_per_second": {"r²SCAN": -7.5, "HSE06": -7.8, "DD-PBE0": -7.8, "HISS": -8.4, "HSE06, relaxed": -7.7}, "range_in_decades": 0.9}}}], "barriers_of_the_other_hops_that_were_found,_in_r²SCAN_at_the_lower_cutoff_eV": [2.94, 2.96, 3.06, 3.23]}], "note_on_the_runs": "A run of rough relaxations has up to four, with the time of all and the steps of the longest.", "run_times": ["rough r²SCAN relaxations of a search, in our DFT code, 3 runs (170 atoms): 402 to 2,296 s each on 4 vCPUs (AMD EPYC, Intel Xeon).", "rough r²SCAN bands, with their saddles and descents, in our DFT code, 12 runs (170 atoms): 206 to 9,561 s each on 4 vCPUs (AMD EPYC, Intel Xeon).", "r²SCAN saddle search and single point, in our DFT code (170 atoms): 376 s on 8 vCPUs (Intel Xeon).", "single points in HSE06, DD-PBE0, HISS, with the search for lower states, in our DFT code (170 atoms): 666 s on 16 vCPUs (AMD EPYC).", "HSE06 saddle search and single point, in our DFT code (170 atoms): 36 s on one H100.", "r²SCAN relaxation and single point, in our DFT code (170 atoms): 301 s on 8 vCPUs (Intel Xeon).", "single points in HSE06, DD-PBE0, HISS, with the search for lower states, in our DFT code (170 atoms): 60 s on one H100.", "HSE06 relaxation and single point, in our DFT code (170 atoms): 27 s on one H100.", "the whole cell's rough r²SCAN force constants, by finite differences, in our DFT code, 2 runs (170 atoms): 222 to 223 s each on one H100."]}